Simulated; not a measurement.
{"formula": "FrRb3I4", "space_group": "Cmmm", "property": "Bader charges", "method": {"name": "r²SCAN+rVV10, with Bader's analysis of the density", "program": "our DFT code", "known_error": "In our tests on over 100 crystals, our DFT code's and VASP's mean charges of an element differed by 0.01 e in the median, and by about 0.3 e at most, in perchlorates, where our DFT code's match a calculation with all the electrons."}, "notes": ["A Bader charge is not an oxidation state: in a salt it's usually smaller, and in an alloy it also counts how the atoms share the space.", "Our own script averages the atoms' charges, and gives any maximum of the density on a bond between two like atoms of a non-metal or metalloid to those atoms.", "The values leave out spin–orbit coupling.", "The remaining notes are on the crystal's structure and ground state.", "Nearly all the compounds of Fr from which the hull is built are copies of like elements' compounds, so a missing competing phase is likelier than usual.", "The gap of a halide in r²SCAN+rVV10 is typically 25 to 35% too narrow, by our tests.", "With spin–orbit coupling a gap in r²SCAN+rVV10 is usually too narrow, so it needn't be nearer the real one than the gap without."], "structure": {"cell": {"a": 10.558, "b": 14.886, "c": 5.246}, "sites": [["Fr", "2a", 0, 0, 0], ["Rb", "2b", 0.5, 0, 0], ["Rb", "4f", 0.25, 0.25, 0.5], ["I", "4h", 0.2643, 0, 0.5], ["I", "4i", 0, 0.257, 0]], "relaxed_in": "r²SCAN+rVV10", "starting_structure": "a guess, made by putting other elements into another crystal's structure, with its cell estimated from like compounds, by learned potentials and a fit to DFT's volumes"}, "values": {"mean_charges_e": {"Fr": 0.81, "Rb": 0.83, "I": -0.82}, "mean_basin_volumes_Å3": {"Fr": 46.2, "Rb": 31.5, "I": 64.5}}, "ground_state": {"method": "r²SCAN+rVV10", "program": "our DFT code", "energy_above_hull_meV_per_atom": 21, "magnetic_order": "none"}, "notes_on_the_results": {"notes": ["The basins leave out 3% of the cell, where the density is under 0.001 electrons per bohr³."]}, "run_times": {"this_property": ["Our DFT code, r²SCAN+rVV10 single point with Bader charges (8 atoms, 96 k-points): 28 s on 4 vCPUs (AMD EPYC)."]}}